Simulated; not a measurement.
{"series": "Thermal ALD on Mo(110) from Mo(CH2CHCH2)Cp(CO)2", "what_changes": "the co-reactant", "about": "These values are gathered from the members' own records, and the series may have further members that aren't given here. A pair of members is compared in the methods that have both. The methods disagree on it if two put it in opposite orders, each by more than any stated margin, and it's otherwise too close to tell if one is within that margin. Signs are counted likewise. A percentage is null where the mean size is within the margin. Agreement between methods doesn't show that they're right.", "quantities": [{"quantity": "the lowest temperature at which the film grows, limited or not, in K", "methods_and_checks": ["Our own mean-field simulations of thermal ALD on one face of the film, every 25 °C from 50 to 650 °C, with rate constants from plane-wave DFT: rev-vdW-DF2's structures and vibrations, and each functional's single points. Doses are 10 Pa of the precursor for 2 s and 100 Pa of each co-reactant for 10 s. optB88-vdW is close kin to rev-vdW-DF2, and RPBE has no dispersion, which can give a molecule a false barrier to landing. The model has only the film's own surface and buries free carbon only where a quantity says so, so it can miss the decomposition that ends a real window. It assumes that by-products never return, so that an uphill cycle can run, that a dose of Si or B limits itself, and that just one layer of a compound film can react in a cycle, and mixes freely. It also assumes that H and a co-reactant's own species don't crowd the precursor's, though in DFT's layers they do. Many windows rest on that, so a note gives rev-vdW-DF2's value with shared crowding where it differs. Each cycle has its own list of steps, whose choice can change a carbon-bearing precursor's growth hundreds of times, and decide whether there is any. A full layer can jam, since a step's products need their whole size in it, which can give a false lack of growth. Growth can be very sensitive to those sizes: making one residue 7% smaller cut one cycle's a hundredfold, and giving fragments that differ only in H their own sizes, in place of one, moved some onsets by over 200 K, in several functionals alike. Growth counts as the film's where it's near its composition, the precursor doesn't go on depositing with its residues, and no one foreign solid stays favoured, with over one atom a nm² of its foreign elements on the face, through all the doses (in unlimited growth, the precursor's) of the last cycle, or of most of the last ones where they swing. One usually is after some dose, so a real film may be impure. Growth doesn't count as self-limited where a longer dose of the precursor, or of a co-reactant with Al or Zn, was found to raise the deposit steeply, to several layers. All four functionals put every checked deposition from a halide, a carbonyl or RuO4 too far uphill, by about half of its enthalpy's mean size, so a lack of growth, or etching, may be false even where they agree. This model missed our pass mark against published processes (70% of each outcome right, and temperatures within 50 K, better than guessing their median and 75% in order). So did an earlier version, whose cases guided its changes. It ran at its own doses, on flat faces, and is fitted to no case, but wasn't built blind to any. Growth counted, self-limited or not, at any temperature that the paper tried, unless one foreign solid stayed favoured. The figures are rev-vdW-DF2's. Its new cases are too few for a pass. Of 6 processes that grew the metal, it grew it in 3, but all of those are just old cases with one more dose. In 6 that grew an oxide or a nitride, it grew no metal, but nothing else either. For 7 precursors, its temperatures of decomposition were a mean 219 K from the published ones (42% of the absolute temperature; +162 K with its sign), or 120 K (23%; +40 K) if their carbon can become graphite, against 85 K for guessing their median. Many of the published ones are only upper bounds, and one is disputed. On the old cases, which are no test of the changes, it grew the metal in 19 of the 24 that did (RPBE in 4, and rev-vdW-DF2 in 2 if every adsorbate crowds every other), and wrongly in 3 of the 11 that didn't. It was off by 78 K (16%; +58 K) in 18 lowest reported temperatures of growth, against 47 K for guessing, and by 267 K (50%; +255 K) in 8 of decomposition, or 126 K (24%; +37 K) with graphite, against 86 K. Temperatures outside 50 to 650 °C count as those ends, and without graphite 9 of the 15 precursors didn't decompose below 650 °C. Most of the processes that grew the metal burn the ligands of Ru, Rh or Ir, and none confirms the model's growth from a chloride, or of a silicide or an aluminide. The model also missed our pass mark on published processes for Co, Cu, Ni, Pt, W and four nitrides, with no silicide or aluminide among them. They were listed beforehand, but the model was then changed after runs on closely related cycles, and a few weren't calculated. In rev-vdW-DF2 it grew the metal in 13 of 15 that did (7 if every adsorbate crowds every other, and 4 in RPBE), though two of those were only a Cu precursor's own decomposition. The count stayed at 13 until more of nitrogen's steps were added, which made it 14, but that came after these results had been seen, so the gain is no test. It grew the metal in just 2 of 12 more that had been set aside as poorer tests. It grew a conducting nitride in 2 of 10 that did, and only from 450 °C. Of 28 that gave an oxide, another nitride or nothing, it wrongly grew the conductor in 11 (4 with that crowding), and nothing in 14. With O₂ or O₃ as the only co-reactant, all 12 processes of Co, Cu, Ni and W really gave oxides, but it gave the metal in 7. It was off by a mean 122 K (23% of the absolute temperature; +89 K with its sign) in 11 lowest reported temperatures of growth, most of all on the nitrides, against 79 K for guessing their median. In 11 temperatures of decomposition, many only bounds and none on Cu or Ni, it was off by 264 K (51%; +264 K), or 135 K (26%; +84 K) with graphite, against 66 K. Those figures count as 650 °C the 2 that didn't grow below that, and the 7 that didn't decompose (1 with graphite)."], "members": [{"member": "(CH3)2NNH2", "note": "None up to 923 K in rev-vdW-DF2, r²SCAN+rVV10, optB88-vdW and RPBE. As the precursor lands, a ligand already lets go of much of its hold on the metal, so its binding includes that, and its first barriers aren't those of the whole molecule. Whether a search finds such a form is partly chance, and can make similar precursors' binding differ by over 2 eV. The precursor's carbon has no sink in the model's main runs, so any that stays shuts the face, and limits the growth by assumption. A lack of deposition by the precursor alone, or a window's upper end, is therefore no sign that it's stable. In the other limit, if its carbon can also become graphite with no barrier, which may be too easy, the precursor alone first goes on depositing at 525 °C in rev-vdW-DF2. Only bare C atoms and chains become graphite, so any other fragments can jam the face, and delay that by over 100 K."}, {"member": "(CH3)3CNH2", "note": "None up to 923 K in rev-vdW-DF2, r²SCAN+rVV10, optB88-vdW and RPBE. As the precursor lands, a ligand already lets go of much of its hold on the metal, so its binding includes that, and its first barriers aren't those of the whole molecule. Whether a search finds such a form is partly chance, and can make similar precursors' binding differ by over 2 eV. The precursor's carbon has no sink in the model's main runs, so any that stays shuts the face, and limits the growth by assumption. A lack of deposition by the precursor alone, or a window's upper end, is therefore no sign that it's stable. In the other limit, if its carbon can also become graphite with no barrier, which may be too easy, the precursor alone first goes on depositing at 525 °C in rev-vdW-DF2. Only bare C atoms and chains become graphite, so any other fragments can jam the face, and delay that by over 100 K."}, {"member": "CH3CH(CH3)OH", "note": "None up to 923 K in rev-vdW-DF2, r²SCAN+rVV10, optB88-vdW and RPBE. As the precursor lands, a ligand already lets go of much of its hold on the metal, so its binding includes that, and its first barriers aren't those of the whole molecule. Whether a search finds such a form is partly chance, and can make similar precursors' binding differ by over 2 eV. The precursor's carbon has no sink in the model's main runs, so any that stays shuts the face, and limits the growth by assumption. A lack of deposition by the precursor alone, or a window's upper end, is therefore no sign that it's stable. In the other limit, if its carbon can also become graphite with no barrier, which may be too easy, the precursor alone first goes on depositing at 525 °C in rev-vdW-DF2. Only bare C atoms and chains become graphite, so any other fragments can jam the face, and delay that by over 100 K."}, {"member": "CH3CH2I and then H2", "note": "None up to 923 K in rev-vdW-DF2, r²SCAN+rVV10, optB88-vdW and RPBE. The cycles already deposit from 898 K in optB88-vdW (solid MoC) and 773 K in RPBE (solid Mo2C), and only the favouring of that solid keeps this from counting. How much of it would form wasn't calculated. As the precursor lands, a ligand already lets go of much of its hold on the metal, so its binding includes that, and its first barriers aren't those of the whole molecule. Whether a search finds such a form is partly chance, and can make similar precursors' binding differ by over 2 eV. The precursor's carbon has no sink in the model's main runs, so any that stays shuts the face, and limits the growth by assumption. A lack of deposition by the precursor alone, or a window's upper end, is therefore no sign that it's stable. In the other limit, if its carbon can also become graphite with no barrier, which may be too easy, the precursor alone first goes on depositing at 525 °C in rev-vdW-DF2. Only bare C atoms and chains become graphite, so any other fragments can jam the face, and delay that by over 100 K."}, {"member": "CH3CH2OH", "note": "None up to 923 K in rev-vdW-DF2, r²SCAN+rVV10, optB88-vdW and RPBE. As the precursor lands, a ligand already lets go of much of its hold on the metal, so its binding includes that, and its first barriers aren't those of the whole molecule. Whether a search finds such a form is partly chance, and can make similar precursors' binding differ by over 2 eV. The precursor's carbon has no sink in the model's main runs, so any that stays shuts the face, and limits the growth by assumption. A lack of deposition by the precursor alone, or a window's upper end, is therefore no sign that it's stable. In the other limit, if its carbon can also become graphite with no barrier, which may be too easy, the precursor alone first goes on depositing at 525 °C in rev-vdW-DF2. Only bare C atoms and chains become graphite, so any other fragments can jam the face, and delay that by over 100 K."}, {"member": "CH3OH", "note": "None up to 923 K in rev-vdW-DF2, r²SCAN+rVV10, optB88-vdW and RPBE. As the precursor lands, a ligand already lets go of much of its hold on the metal, so its binding includes that, and its first barriers aren't those of the whole molecule. Whether a search finds such a form is partly chance, and can make similar precursors' binding differ by over 2 eV. The precursor's carbon has no sink in the model's main runs, so any that stays shuts the face, and limits the growth by assumption. A lack of deposition by the precursor alone, or a window's upper end, is therefore no sign that it's stable. In the other limit, if its carbon can also become graphite with no barrier, which may be too easy, the precursor alone first goes on depositing at 525 °C in rev-vdW-DF2. Only bare C atoms and chains become graphite, so any other fragments can jam the face, and delay that by over 100 K."}, {"member": "H2", "note": "None up to 923 K in rev-vdW-DF2, r²SCAN+rVV10, optB88-vdW and RPBE. The cycles already deposit from 898 K in optB88-vdW (solid MoC) and 773 K in RPBE (solid Mo2C), and only the favouring of that solid keeps this from counting. How much of it would form wasn't calculated. As the precursor lands, a ligand already lets go of much of its hold on the metal, so its binding includes that, and its first barriers aren't those of the whole molecule. Whether a search finds such a form is partly chance, and can make similar precursors' binding differ by over 2 eV. The precursor's carbon has no sink in the model's main runs, so any that stays shuts the face, and limits the growth by assumption. A lack of deposition by the precursor alone, or a window's upper end, is therefore no sign that it's stable. In the other limit, if its carbon can also become graphite with no barrier, which may be too easy, the precursor alone first goes on depositing at 525 °C in rev-vdW-DF2. Only bare C atoms and chains become graphite, so any other fragments can jam the face, and delay that by over 100 K."}, {"member": "H2O", "note": "With shared crowding, none. The cycles already deposit from 623 K in rev-vdW-DF2 (solid MoC), 648 K in r²SCAN+rVV10 (solid MoC), 623 K in optB88-vdW (solid C) and 698 K in RPBE (solid Mo2C), and only the favouring of that solid keeps this from counting. How much of it would form wasn't calculated. As the precursor lands, a ligand already lets go of much of its hold on the metal, so its binding includes that, and its first barriers aren't those of the whole molecule. Whether a search finds such a form is partly chance, and can make similar precursors' binding differ by over 2 eV. The precursor's carbon has no sink in the model's main runs, so any that stays shuts the face, and limits the growth by assumption. A lack of deposition by the precursor alone, or a window's upper end, is therefore no sign that it's stable. In the other limit, if its carbon can also become graphite with no barrier, which may be too easy, the precursor alone first goes on depositing at 525 °C in rev-vdW-DF2. Only bare C atoms and chains become graphite, so any other fragments can jam the face, and delay that by over 100 K. Near or below the simulated amounts of O*, DFT's layers rebuild the face or react, so their saturation is unsure, and a real face may go on reacting.", "rev-vdW-DF2": 723.0, "r²SCAN+rVV10": 748.0, "optB88-vdW": 723.0, "RPBE": 798.0}, {"member": "H2O2", "note": "With shared crowding, none. The cycles already deposit from 473 K in rev-vdW-DF2 (solid MoO2), 473 K in r²SCAN+rVV10 (solid MoO2), 498 K in optB88-vdW (solid MoO2) and 523 K in RPBE (solid Mo4O11), and only the favouring of that solid keeps this from counting. How much of it would form wasn't calculated. At 400 °C rev-vdW-DF2 favours solid C after Mo(CH2CHCH2)Cp(CO)2, by 0.78 eV an atom; and MoO2 after H2O2, by 1.44 eV an atom. The model keeps such atoms on top, for another dose to remove, so a real film may be less pure, or that solid. As the precursor lands, a ligand already lets go of much of its hold on the metal, so its binding includes that, and its first barriers aren't those of the whole molecule. Whether a search finds such a form is partly chance, and can make similar precursors' binding differ by over 2 eV. The precursor's carbon has no sink in the model's main runs, so any that stays shuts the face, and limits the growth by assumption. A lack of deposition by the precursor alone, or a window's upper end, is therefore no sign that it's stable. In the other limit, if its carbon can also become graphite with no barrier, which may be too easy, the precursor alone first goes on depositing at 525 °C in rev-vdW-DF2. Only bare C atoms and chains become graphite, so any other fragments can jam the face, and delay that by over 100 K. Near or below the simulated amounts of O*, DFT's layers rebuild the face or react, so their saturation is unsure, and a real face may go on reacting.", "rev-vdW-DF2": 648.0, "r²SCAN+rVV10": 698.0, "optB88-vdW": 673.0, "RPBE": 598.0}, {"member": "HCHO", "note": "None up to 923 K in rev-vdW-DF2, r²SCAN+rVV10, optB88-vdW and RPBE. The cycles already deposit from 773 K in rev-vdW-DF2 (solid C), 848 K in r²SCAN+rVV10 (solid C) and 773 K in optB88-vdW (solid C), and only the favouring of that solid keeps this from counting. How much of it would form wasn't calculated. As the precursor lands, a ligand already lets go of much of its hold on the metal, so its binding includes that, and its first barriers aren't those of the whole molecule. Whether a search finds such a form is partly chance, and can make similar precursors' binding differ by over 2 eV. The precursor's carbon has no sink in the model's main runs, so any that stays shuts the face, and limits the growth by assumption. A lack of deposition by the precursor alone, or a window's upper end, is therefore no sign that it's stable. In the other limit, if its carbon can also become graphite with no barrier, which may be too easy, the precursor alone first goes on depositing at 525 °C in rev-vdW-DF2. Only bare C atoms and chains become graphite, so any other fragments can jam the face, and delay that by over 100 K. In rev-vdW-DF2 and r²SCAN+rVV10 the equations couldn't be integrated at some temperatures up to 400 °C, which count as giving no growth. Near or below the simulated amounts of O*, DFT's layers rebuild the face or react, so their saturation is unsure, and a real face may go on reacting."}, {"member": "HCOOH", "note": "With shared crowding, none. The cycles already deposit from 673 K in r²SCAN+rVV10 (solid MoO2), and only the favouring of that solid keeps this from counting. How much of it would form wasn't calculated. At 475 °C rev-vdW-DF2 favours solid C after Mo(CH2CHCH2)Cp(CO)2, by 0.65 eV an atom; and MoO2 after HCOOH, by 0.63 eV an atom. The model keeps such atoms on top, for another dose to remove, so a real film may be less pure, or that solid. As the precursor lands, a ligand already lets go of much of its hold on the metal, so its binding includes that, and its first barriers aren't those of the whole molecule. Whether a search finds such a form is partly chance, and can make similar precursors' binding differ by over 2 eV. The precursor's carbon has no sink in the model's main runs, so any that stays shuts the face, and limits the growth by assumption. A lack of deposition by the precursor alone, or a window's upper end, is therefore no sign that it's stable. In the other limit, if its carbon can also become graphite with no barrier, which may be too easy, the precursor alone first goes on depositing at 525 °C in rev-vdW-DF2. Only bare C atoms and chains become graphite, so any other fragments can jam the face, and delay that by over 100 K. At 375 °C in r²SCAN+rVV10, where no growth is given, Mo starts to deposit within 200 more cycles, though perhaps not as the pure film. A functional was run so long at one temperature at most, so growth may start late at others too. Near or below the simulated amounts of O*, DFT's layers rebuild the face or react, so their saturation is unsure, and a real face may go on reacting.", "rev-vdW-DF2": 748.0, "r²SCAN+rVV10": 698.0, "optB88-vdW": 798.0, "RPBE": 648.0}, {"member": "HI and then H2", "note": "None up to 923 K in rev-vdW-DF2, r²SCAN+rVV10, optB88-vdW and RPBE. The cycles already deposit from 898 K in optB88-vdW (solid MoC) and 773 K in RPBE (solid Mo2C), and only the favouring of that solid keeps this from counting. How much of it would form wasn't calculated. As the precursor lands, a ligand already lets go of much of its hold on the metal, so its binding includes that, and its first barriers aren't those of the whole molecule. Whether a search finds such a form is partly chance, and can make similar precursors' binding differ by over 2 eV. The precursor's carbon has no sink in the model's main runs, so any that stays shuts the face, and limits the growth by assumption. A lack of deposition by the precursor alone, or a window's upper end, is therefore no sign that it's stable. In the other limit, if its carbon can also become graphite with no barrier, which may be too easy, the precursor alone first goes on depositing at 525 °C in rev-vdW-DF2. Only bare C atoms and chains become graphite, so any other fragments can jam the face, and delay that by over 100 K."}, {"member": "N2H4", "note": "None up to 923 K in rev-vdW-DF2, r²SCAN+rVV10, optB88-vdW and RPBE. With shared crowding, 848 K. The cycles already deposit from 673 K in rev-vdW-DF2 (solid C), 748 K in r²SCAN+rVV10 (solid C), 673 K in optB88-vdW (solid C) and 798 K in RPBE (solid Mo2C), and only the favouring of that solid keeps this from counting. How much of it would form wasn't calculated. As the precursor lands, a ligand already lets go of much of its hold on the metal, so its binding includes that, and its first barriers aren't those of the whole molecule. Whether a search finds such a form is partly chance, and can make similar precursors' binding differ by over 2 eV. The precursor's carbon has no sink in the model's main runs, so any that stays shuts the face, and limits the growth by assumption. A lack of deposition by the precursor alone, or a window's upper end, is therefore no sign that it's stable. In the other limit, if its carbon can also become graphite with no barrier, which may be too easy, the precursor alone first goes on depositing at 525 °C in rev-vdW-DF2. Only bare C atoms and chains become graphite, so any other fragments can jam the face, and delay that by over 100 K. At 400 °C in rev-vdW-DF2 the cycles don't settle, but swing, and their mean is given. Such swings need the model's uniform layer, and may not be real. Near or below the simulated amounts of NH* and N*, DFT's layers rebuild the face or react, so their saturation is unsure, and a real face may go on reacting."}, {"member": "N2O", "note": "With shared crowding, none. The cycles already deposit from 473 K in rev-vdW-DF2 (solid MoO2), 473 K in r²SCAN+rVV10 (solid MoO2), 498 K in optB88-vdW (solid MoO2) and 523 K in RPBE (solid Mo4O11), and only the favouring of that solid keeps this from counting. How much of it would form wasn't calculated. At 400 °C rev-vdW-DF2 favours solid C after Mo(CH2CHCH2)Cp(CO)2, by 0.78 eV an atom; and MoO2 after N2O, by 1.63 eV an atom. The model keeps such atoms on top, for another dose to remove, so a real film may be less pure, or that solid. As the precursor lands, a ligand already lets go of much of its hold on the metal, so its binding includes that, and its first barriers aren't those of the whole molecule. Whether a search finds such a form is partly chance, and can make similar precursors' binding differ by over 2 eV. The precursor's carbon has no sink in the model's main runs, so any that stays shuts the face, and limits the growth by assumption. A lack of deposition by the precursor alone, or a window's upper end, is therefore no sign that it's stable. In the other limit, if its carbon can also become graphite with no barrier, which may be too easy, the precursor alone first goes on depositing at 525 °C in rev-vdW-DF2. Only bare C atoms and chains become graphite, so any other fragments can jam the face, and delay that by over 100 K. Near or below the simulated amounts of O*, DFT's layers rebuild the face or react, so their saturation is unsure, and a real face may go on reacting.", "rev-vdW-DF2": 648.0, "r²SCAN+rVV10": 698.0, "optB88-vdW": 673.0, "RPBE": 598.0}, {"member": "NH3", "note": "None up to 923 K in rev-vdW-DF2, r²SCAN+rVV10, optB88-vdW and RPBE. The cycles already deposit from 898 K in rev-vdW-DF2 (solid MoC) and 823 K in optB88-vdW (solid C), and only the favouring of that solid keeps this from counting. How much of it would form wasn't calculated. As the precursor lands, a ligand already lets go of much of its hold on the metal, so its binding includes that, and its first barriers aren't those of the whole molecule. Whether a search finds such a form is partly chance, and can make similar precursors' binding differ by over 2 eV. The precursor's carbon has no sink in the model's main runs, so any that stays shuts the face, and limits the growth by assumption. A lack of deposition by the precursor alone, or a window's upper end, is therefore no sign that it's stable. In the other limit, if its carbon can also become graphite with no barrier, which may be too easy, the precursor alone first goes on depositing at 525 °C in rev-vdW-DF2. Only bare C atoms and chains become graphite, so any other fragments can jam the face, and delay that by over 100 K."}, {"member": "NH3 and then H2", "note": "None up to 923 K in rev-vdW-DF2, r²SCAN+rVV10, optB88-vdW and RPBE. The cycles already deposit from 898 K in rev-vdW-DF2 (solid MoC), 698 K in r²SCAN+rVV10 (solid MoC), 823 K in optB88-vdW (solid C) and 773 K in RPBE (solid Mo2C), and only the favouring of that solid keeps this from counting. How much of it would form wasn't calculated. As the precursor lands, a ligand already lets go of much of its hold on the metal, so its binding includes that, and its first barriers aren't those of the whole molecule. Whether a search finds such a form is partly chance, and can make similar precursors' binding differ by over 2 eV. The precursor's carbon has no sink in the model's main runs, so any that stays shuts the face, and limits the growth by assumption. A lack of deposition by the precursor alone, or a window's upper end, is therefore no sign that it's stable. In the other limit, if its carbon can also become graphite with no barrier, which may be too easy, the precursor alone first goes on depositing at 525 °C in rev-vdW-DF2. Only bare C atoms and chains become graphite, so any other fragments can jam the face, and delay that by over 100 K."}, {"member": "O2", "note": "With shared crowding, none. The cycles already deposit from 473 K in rev-vdW-DF2 (solid MoO2), 473 K in r²SCAN+rVV10 (solid MoO2), 498 K in optB88-vdW (solid MoO2) and 523 K in RPBE (solid Mo4O11), and only the favouring of that solid keeps this from counting. How much of it would form wasn't calculated. At 400 °C rev-vdW-DF2 favours solid C after Mo(CH2CHCH2)Cp(CO)2, by 0.78 eV an atom; and MoO2 after O2, by 1.51 eV an atom. The model keeps such atoms on top, for another dose to remove, so a real film may be less pure, or that solid. With O2 or O3 alone, all 12 checked published processes of Co, Cu, Ni and W gave oxides, which can't grow in these cycles, so the growth of metallic Mo is probably false. As the precursor lands, a ligand already lets go of much of its hold on the metal, so its binding includes that, and its first barriers aren't those of the whole molecule. Whether a search finds such a form is partly chance, and can make similar precursors' binding differ by over 2 eV. The precursor's carbon has no sink in the model's main runs, so any that stays shuts the face, and limits the growth by assumption. A lack of deposition by the precursor alone, or a window's upper end, is therefore no sign that it's stable. In the other limit, if its carbon can also become graphite with no barrier, which may be too easy, the precursor alone first goes on depositing at 525 °C in rev-vdW-DF2. Only bare C atoms and chains become graphite, so any other fragments can jam the face, and delay that by over 100 K. Near or below the simulated amounts of O*, DFT's layers rebuild the face or react, so their saturation is unsure, and a real face may go on reacting.", "rev-vdW-DF2": 648.0, "r²SCAN+rVV10": 698.0, "optB88-vdW": 673.0, "RPBE": 598.0}, {"member": "O2 and then CH3OH", "note": "With shared crowding, none. The cycles already deposit from 423 K in r²SCAN+rVV10 (solid Mo2C) and 373 K in optB88-vdW (solid MoO2), and only the favouring of that solid keeps this from counting. How much of it would form wasn't calculated. At 275 °C rev-vdW-DF2 favours solid C after Mo(CH2CHCH2)Cp(CO)2, by 0.74 eV an atom; and MoO2 after O2, by 1.62 eV an atom; and MoC after CH3OH, by 0.34 eV an atom. The model keeps such atoms on top, for another dose to remove, so a real film may be less pure, or that solid. As the precursor lands, a ligand already lets go of much of its hold on the metal, so its binding includes that, and its first barriers aren't those of the whole molecule. Whether a search finds such a form is partly chance, and can make similar precursors' binding differ by over 2 eV. The precursor's carbon has no sink in the model's main runs, so any that stays shuts the face, and limits the growth by assumption. A lack of deposition by the precursor alone, or a window's upper end, is therefore no sign that it's stable. In the other limit, if its carbon can also become graphite with no barrier, which may be too easy, the precursor alone first goes on depositing at 525 °C in rev-vdW-DF2. Only bare C atoms and chains become graphite, so any other fragments can jam the face, and delay that by over 100 K. Near or below the simulated amounts of O*, DFT's layers rebuild the face or react, so their saturation is unsure, and a real face may go on reacting.", "rev-vdW-DF2": 398.0, "r²SCAN+rVV10": 798.0, "optB88-vdW": 498.0, "RPBE": 448.0}, {"member": "O2 and then H2", "note": "With shared crowding, none. The cycles already deposit from 473 K in rev-vdW-DF2 (solid MoO2), 423 K in r²SCAN+rVV10 (solid MoO2), 498 K in optB88-vdW (solid MoO2) and 523 K in RPBE (solid Mo4O11), and only the favouring of that solid keeps this from counting. How much of it would form wasn't calculated. At 375 °C rev-vdW-DF2 favours solid C after Mo(CH2CHCH2)Cp(CO)2, by 0.68 eV an atom; and MoO2 after O2, by 1.53 eV an atom; and Mo2C after H2, by 0.07 eV an atom. The model keeps such atoms on top, for another dose to remove, so a real film may be less pure, or that solid. As the precursor lands, a ligand already lets go of much of its hold on the metal, so its binding includes that, and its first barriers aren't those of the whole molecule. Whether a search finds such a form is partly chance, and can make similar precursors' binding differ by over 2 eV. The precursor's carbon has no sink in the model's main runs, so any that stays shuts the face, and limits the growth by assumption. A lack of deposition by the precursor alone, or a window's upper end, is therefore no sign that it's stable. In the other limit, if its carbon can also become graphite with no barrier, which may be too easy, the precursor alone first goes on depositing at 525 °C in rev-vdW-DF2. Only bare C atoms and chains become graphite, so any other fragments can jam the face, and delay that by over 100 K. At 200 °C in r²SCAN+rVV10 the cycles don't settle, but swing, and their mean is given. Such swings need the model's uniform layer, and may not be real. Near or below the simulated amounts of O*, DFT's layers rebuild the face or react, so their saturation is unsure, and a real face may go on reacting.", "rev-vdW-DF2": 598.0, "r²SCAN+rVV10": 673.0, "optB88-vdW": 623.0, "RPBE": 548.0}, {"member": "O2 and then NH3", "note": "With shared crowding, none. The cycles already deposit from 473 K in rev-vdW-DF2 (solid MoO2), 498 K in r²SCAN+rVV10 (solid MoO2), 498 K in optB88-vdW (solid MoO2) and 523 K in RPBE (solid Mo4O11), and only the favouring of that solid keeps this from counting. How much of it would form wasn't calculated. At 400 °C rev-vdW-DF2 favours solid C after Mo(CH2CHCH2)Cp(CO)2, by 0.78 eV an atom; and MoO2 after O2, by 1.51 eV an atom; and MoO2 after NH3, by 1.24 eV an atom. The model keeps such atoms on top, for another dose to remove, so a real film may be less pure, or that solid. As the precursor lands, a ligand already lets go of much of its hold on the metal, so its binding includes that, and its first barriers aren't those of the whole molecule. Whether a search finds such a form is partly chance, and can make similar precursors' binding differ by over 2 eV. The precursor's carbon has no sink in the model's main runs, so any that stays shuts the face, and limits the growth by assumption. A lack of deposition by the precursor alone, or a window's upper end, is therefore no sign that it's stable. In the other limit, if its carbon can also become graphite with no barrier, which may be too easy, the precursor alone first goes on depositing at 525 °C in rev-vdW-DF2. Only bare C atoms and chains become graphite, so any other fragments can jam the face, and delay that by over 100 K. Near or below the simulated amounts of O*, DFT's layers rebuild the face or react, so their saturation is unsure, and a real face may go on reacting.", "rev-vdW-DF2": 648.0, "r²SCAN+rVV10": 698.0, "optB88-vdW": 673.0, "RPBE": 598.0}, {"member": "O3", "note": "With shared crowding, none. The cycles already deposit from 473 K in rev-vdW-DF2 (solid MoO2), 473 K in r²SCAN+rVV10 (solid MoO2), 498 K in optB88-vdW (solid MoO2) and 523 K in RPBE (solid Mo4O11), and only the favouring of that solid keeps this from counting. How much of it would form wasn't calculated. At 400 °C rev-vdW-DF2 favours solid C after Mo(CH2CHCH2)Cp(CO)2, by 0.78 eV an atom; and MoO2 after O3, by 1.65 eV an atom. The model keeps such atoms on top, for another dose to remove, so a real film may be less pure, or that solid. With O2 or O3 alone, all 12 checked published processes of Co, Cu, Ni and W gave oxides, which can't grow in these cycles, so the growth of metallic Mo is probably false. As the precursor lands, a ligand already lets go of much of its hold on the metal, so its binding includes that, and its first barriers aren't those of the whole molecule. Whether a search finds such a form is partly chance, and can make similar precursors' binding differ by over 2 eV. The precursor's carbon has no sink in the model's main runs, so any that stays shuts the face, and limits the growth by assumption. A lack of deposition by the precursor alone, or a window's upper end, is therefore no sign that it's stable. In the other limit, if its carbon can also become graphite with no barrier, which may be too easy, the precursor alone first goes on depositing at 525 °C in rev-vdW-DF2. Only bare C atoms and chains become graphite, so any other fragments can jam the face, and delay that by over 100 K. Near or below the simulated amounts of O*, DFT's layers rebuild the face or react, so their saturation is unsure, and a real face may go on reacting.", "rev-vdW-DF2": 648.0, "r²SCAN+rVV10": 698.0, "optB88-vdW": 673.0, "RPBE": 598.0}, {"member": "O3 and then H2", "note": "With shared crowding, none. The cycles already deposit from 473 K in rev-vdW-DF2 (solid MoO2), 423 K in r²SCAN+rVV10 (solid MoO2), 498 K in optB88-vdW (solid MoO2) and 523 K in RPBE (solid Mo4O11), and only the favouring of that solid keeps this from counting. How much of it would form wasn't calculated. At 375 °C rev-vdW-DF2 favours solid C after Mo(CH2CHCH2)Cp(CO)2, by 0.68 eV an atom; and MoO2 after O3, by 1.67 eV an atom; and Mo2C after H2, by 0.07 eV an atom. The model keeps such atoms on top, for another dose to remove, so a real film may be less pure, or that solid. As the precursor lands, a ligand already lets go of much of its hold on the metal, so its binding includes that, and its first barriers aren't those of the whole molecule. Whether a search finds such a form is partly chance, and can make similar precursors' binding differ by over 2 eV. The precursor's carbon has no sink in the model's main runs, so any that stays shuts the face, and limits the growth by assumption. A lack of deposition by the precursor alone, or a window's upper end, is therefore no sign that it's stable. In the other limit, if its carbon can also become graphite with no barrier, which may be too easy, the precursor alone first goes on depositing at 525 °C in rev-vdW-DF2. Only bare C atoms and chains become graphite, so any other fragments can jam the face, and delay that by over 100 K. Near or below the simulated amounts of O*, DFT's layers rebuild the face or react, so their saturation is unsure, and a real face may go on reacting.", "rev-vdW-DF2": 598.0, "r²SCAN+rVV10": 673.0, "optB88-vdW": 623.0, "RPBE": 548.0}, {"member": "chd", "note": "None up to 923 K in rev-vdW-DF2, r²SCAN+rVV10, optB88-vdW and RPBE. As the precursor lands, a ligand already lets go of much of its hold on the metal, so its binding includes that, and its first barriers aren't those of the whole molecule. Whether a search finds such a form is partly chance, and can make similar precursors' binding differ by over 2 eV. The precursor's carbon has no sink in the model's main runs, so any that stays shuts the face, and limits the growth by assumption. A lack of deposition by the precursor alone, or a window's upper end, is therefore no sign that it's stable. In the other limit, if its carbon can also become graphite with no barrier, which may be too easy, the precursor alone first goes on depositing at 525 °C in rev-vdW-DF2. Only bare C atoms and chains become graphite, so any other fragments can jam the face, and delay that by over 100 K."}], "agreement": {"margin": 25.0, "all methods but RPBE": {"on_each_member's_sign": {"agree": 10, "disagree": 0}, "on_each_pair's_order": {"agree": 7, "disagree": 10, "too_close_to_tell": 28}}, "all methods": {"on_each_member's_sign": {"agree": 10, "disagree": 0}, "on_each_pair's_order": {"agree": 7, "disagree": 10, "too_close_to_tell": 28}}, "r²SCAN+rVV10 against rev-vdW-DF2": {"on_each_member's_sign": {"agree": 10, "disagree": 0}, "on_each_pair's_order": {"agree": 7, "disagree": 9, "too_close_to_tell": 29}, "mean_difference": 77.5, "mean_absolute_difference_as_percent_of_the_mean_size": 13.9, "mean_absolute_difference_in_changes_between_members_as_percent_of_their_mean_size": 105.8}, "optB88-vdW against rev-vdW-DF2": {"on_each_member's_sign": {"agree": 10, "disagree": 0}, "on_each_pair's_order": {"agree": 33, "disagree": 0, "too_close_to_tell": 12}, "mean_difference": 32.5, "mean_absolute_difference_as_percent_of_the_mean_size": 5.2, "mean_absolute_difference_in_changes_between_members_as_percent_of_their_mean_size": 25.1}, "RPBE against rev-vdW-DF2": {"on_each_member's_sign": {"agree": 10, "disagree": 0}, "on_each_pair's_order": {"agree": 33, "disagree": 0, "too_close_to_tell": 12}, "mean_difference": -32.5, "mean_absolute_difference_as_percent_of_the_mean_size": 9.1, "mean_absolute_difference_in_changes_between_members_as_percent_of_their_mean_size": 53.2}}}, {"quantity": "the width of the film's window of self-limited growth up to 400 °C, in K (25 for each temperature in it)", "methods_and_checks": ["Our own mean-field simulations of thermal ALD on one face of the film, every 25 °C from 50 to 650 °C, with rate constants from plane-wave DFT: rev-vdW-DF2's structures and vibrations, and each functional's single points. Doses are 10 Pa of the precursor for 2 s and 100 Pa of each co-reactant for 10 s. optB88-vdW is close kin to rev-vdW-DF2, and RPBE has no dispersion, which can give a molecule a false barrier to landing. The model has only the film's own surface and buries free carbon only where a quantity says so, so it can miss the decomposition that ends a real window. It assumes that by-products never return, so that an uphill cycle can run, that a dose of Si or B limits itself, and that just one layer of a compound film can react in a cycle, and mixes freely. It also assumes that H and a co-reactant's own species don't crowd the precursor's, though in DFT's layers they do. Many windows rest on that, so a note gives rev-vdW-DF2's value with shared crowding where it differs. Each cycle has its own list of steps, whose choice can change a carbon-bearing precursor's growth hundreds of times, and decide whether there is any. A full layer can jam, since a step's products need their whole size in it, which can give a false lack of growth. Growth can be very sensitive to those sizes: making one residue 7% smaller cut one cycle's a hundredfold, and giving fragments that differ only in H their own sizes, in place of one, moved some onsets by over 200 K, in several functionals alike. Growth counts as the film's where it's near its composition, the precursor doesn't go on depositing with its residues, and no one foreign solid stays favoured, with over one atom a nm² of its foreign elements on the face, through all the doses (in unlimited growth, the precursor's) of the last cycle, or of most of the last ones where they swing. One usually is after some dose, so a real film may be impure. Growth doesn't count as self-limited where a longer dose of the precursor, or of a co-reactant with Al or Zn, was found to raise the deposit steeply, to several layers. All four functionals put every checked deposition from a halide, a carbonyl or RuO4 too far uphill, by about half of its enthalpy's mean size, so a lack of growth, or etching, may be false even where they agree. This model missed our pass mark against published processes (70% of each outcome right, and temperatures within 50 K, better than guessing their median and 75% in order). So did an earlier version, whose cases guided its changes. It ran at its own doses, on flat faces, and is fitted to no case, but wasn't built blind to any. Growth counted, self-limited or not, at any temperature that the paper tried, unless one foreign solid stayed favoured. The figures are rev-vdW-DF2's. Its new cases are too few for a pass. Of 6 processes that grew the metal, it grew it in 3, but all of those are just old cases with one more dose. In 6 that grew an oxide or a nitride, it grew no metal, but nothing else either. For 7 precursors, its temperatures of decomposition were a mean 219 K from the published ones (42% of the absolute temperature; +162 K with its sign), or 120 K (23%; +40 K) if their carbon can become graphite, against 85 K for guessing their median. Many of the published ones are only upper bounds, and one is disputed. On the old cases, which are no test of the changes, it grew the metal in 19 of the 24 that did (RPBE in 4, and rev-vdW-DF2 in 2 if every adsorbate crowds every other), and wrongly in 3 of the 11 that didn't. It was off by 78 K (16%; +58 K) in 18 lowest reported temperatures of growth, against 47 K for guessing, and by 267 K (50%; +255 K) in 8 of decomposition, or 126 K (24%; +37 K) with graphite, against 86 K. Temperatures outside 50 to 650 °C count as those ends, and without graphite 9 of the 15 precursors didn't decompose below 650 °C. Most of the processes that grew the metal burn the ligands of Ru, Rh or Ir, and none confirms the model's growth from a chloride, or of a silicide or an aluminide. The model also missed our pass mark on published processes for Co, Cu, Ni, Pt, W and four nitrides, with no silicide or aluminide among them. They were listed beforehand, but the model was then changed after runs on closely related cycles, and a few weren't calculated. In rev-vdW-DF2 it grew the metal in 13 of 15 that did (7 if every adsorbate crowds every other, and 4 in RPBE), though two of those were only a Cu precursor's own decomposition. The count stayed at 13 until more of nitrogen's steps were added, which made it 14, but that came after these results had been seen, so the gain is no test. It grew the metal in just 2 of 12 more that had been set aside as poorer tests. It grew a conducting nitride in 2 of 10 that did, and only from 450 °C. Of 28 that gave an oxide, another nitride or nothing, it wrongly grew the conductor in 11 (4 with that crowding), and nothing in 14. With O₂ or O₃ as the only co-reactant, all 12 processes of Co, Cu, Ni and W really gave oxides, but it gave the metal in 7. It was off by a mean 122 K (23% of the absolute temperature; +89 K with its sign) in 11 lowest reported temperatures of growth, most of all on the nitrides, against 79 K for guessing their median. In 11 temperatures of decomposition, many only bounds and none on Cu or Ni, it was off by 264 K (51%; +264 K), or 135 K (26%; +84 K) with graphite, against 66 K. Those figures count as 650 °C the 2 that didn't grow below that, and the 7 that didn't decompose (1 with graphite)."], "members": [{"member": "(CH3)2NNH2", "note": "As the precursor lands, a ligand already lets go of much of its hold on the metal, so its binding includes that, and its first barriers aren't those of the whole molecule. Whether a search finds such a form is partly chance, and can make similar precursors' binding differ by over 2 eV. The precursor's carbon has no sink in the model's main runs, so any that stays shuts the face, and limits the growth by assumption. A lack of deposition by the precursor alone, or a window's upper end, is therefore no sign that it's stable. In the other limit, if its carbon can also become graphite with no barrier, which may be too easy, the precursor alone first goes on depositing at 525 °C in rev-vdW-DF2. Only bare C atoms and chains become graphite, so any other fragments can jam the face, and delay that by over 100 K.", "rev-vdW-DF2": 0.0, "r²SCAN+rVV10": 0.0, "optB88-vdW": 0.0, "RPBE": 0.0}, {"member": "(CH3)3CNH2", "note": "As the precursor lands, a ligand already lets go of much of its hold on the metal, so its binding includes that, and its first barriers aren't those of the whole molecule. Whether a search finds such a form is partly chance, and can make similar precursors' binding differ by over 2 eV. The precursor's carbon has no sink in the model's main runs, so any that stays shuts the face, and limits the growth by assumption. A lack of deposition by the precursor alone, or a window's upper end, is therefore no sign that it's stable. In the other limit, if its carbon can also become graphite with no barrier, which may be too easy, the precursor alone first goes on depositing at 525 °C in rev-vdW-DF2. Only bare C atoms and chains become graphite, so any other fragments can jam the face, and delay that by over 100 K.", "rev-vdW-DF2": 0.0, "r²SCAN+rVV10": 0.0, "optB88-vdW": 0.0, "RPBE": 0.0}, {"member": "CH3CH(CH3)OH", "note": "As the precursor lands, a ligand already lets go of much of its hold on the metal, so its binding includes that, and its first barriers aren't those of the whole molecule. Whether a search finds such a form is partly chance, and can make similar precursors' binding differ by over 2 eV. The precursor's carbon has no sink in the model's main runs, so any that stays shuts the face, and limits the growth by assumption. A lack of deposition by the precursor alone, or a window's upper end, is therefore no sign that it's stable. In the other limit, if its carbon can also become graphite with no barrier, which may be too easy, the precursor alone first goes on depositing at 525 °C in rev-vdW-DF2. Only bare C atoms and chains become graphite, so any other fragments can jam the face, and delay that by over 100 K.", "rev-vdW-DF2": 0.0, "r²SCAN+rVV10": 0.0, "optB88-vdW": 0.0, "RPBE": 0.0}, {"member": "CH3CH2I and then H2", "note": "As the precursor lands, a ligand already lets go of much of its hold on the metal, so its binding includes that, and its first barriers aren't those of the whole molecule. Whether a search finds such a form is partly chance, and can make similar precursors' binding differ by over 2 eV. The precursor's carbon has no sink in the model's main runs, so any that stays shuts the face, and limits the growth by assumption. A lack of deposition by the precursor alone, or a window's upper end, is therefore no sign that it's stable. In the other limit, if its carbon can also become graphite with no barrier, which may be too easy, the precursor alone first goes on depositing at 525 °C in rev-vdW-DF2. Only bare C atoms and chains become graphite, so any other fragments can jam the face, and delay that by over 100 K.", "rev-vdW-DF2": 0.0, "r²SCAN+rVV10": 0.0, "optB88-vdW": 0.0, "RPBE": 0.0}, {"member": "CH3CH2OH", "note": "As the precursor lands, a ligand already lets go of much of its hold on the metal, so its binding includes that, and its first barriers aren't those of the whole molecule. Whether a search finds such a form is partly chance, and can make similar precursors' binding differ by over 2 eV. The precursor's carbon has no sink in the model's main runs, so any that stays shuts the face, and limits the growth by assumption. A lack of deposition by the precursor alone, or a window's upper end, is therefore no sign that it's stable. In the other limit, if its carbon can also become graphite with no barrier, which may be too easy, the precursor alone first goes on depositing at 525 °C in rev-vdW-DF2. Only bare C atoms and chains become graphite, so any other fragments can jam the face, and delay that by over 100 K.", "rev-vdW-DF2": 0.0, "r²SCAN+rVV10": 0.0, "optB88-vdW": 0.0, "RPBE": 0.0}, {"member": "CH3OH", "note": "As the precursor lands, a ligand already lets go of much of its hold on the metal, so its binding includes that, and its first barriers aren't those of the whole molecule. Whether a search finds such a form is partly chance, and can make similar precursors' binding differ by over 2 eV. The precursor's carbon has no sink in the model's main runs, so any that stays shuts the face, and limits the growth by assumption. A lack of deposition by the precursor alone, or a window's upper end, is therefore no sign that it's stable. In the other limit, if its carbon can also become graphite with no barrier, which may be too easy, the precursor alone first goes on depositing at 525 °C in rev-vdW-DF2. Only bare C atoms and chains become graphite, so any other fragments can jam the face, and delay that by over 100 K.", "rev-vdW-DF2": 0.0, "r²SCAN+rVV10": 0.0, "optB88-vdW": 0.0, "RPBE": 0.0}, {"member": "H2", "note": "As the precursor lands, a ligand already lets go of much of its hold on the metal, so its binding includes that, and its first barriers aren't those of the whole molecule. Whether a search finds such a form is partly chance, and can make similar precursors' binding differ by over 2 eV. The precursor's carbon has no sink in the model's main runs, so any that stays shuts the face, and limits the growth by assumption. A lack of deposition by the precursor alone, or a window's upper end, is therefore no sign that it's stable. In the other limit, if its carbon can also become graphite with no barrier, which may be too easy, the precursor alone first goes on depositing at 525 °C in rev-vdW-DF2. Only bare C atoms and chains become graphite, so any other fragments can jam the face, and delay that by over 100 K.", "rev-vdW-DF2": 0.0, "r²SCAN+rVV10": 0.0, "optB88-vdW": 0.0, "RPBE": 0.0}, {"member": "H2O", "note": "As the precursor lands, a ligand already lets go of much of its hold on the metal, so its binding includes that, and its first barriers aren't those of the whole molecule. Whether a search finds such a form is partly chance, and can make similar precursors' binding differ by over 2 eV. The precursor's carbon has no sink in the model's main runs, so any that stays shuts the face, and limits the growth by assumption. A lack of deposition by the precursor alone, or a window's upper end, is therefore no sign that it's stable. In the other limit, if its carbon can also become graphite with no barrier, which may be too easy, the precursor alone first goes on depositing at 525 °C in rev-vdW-DF2. Only bare C atoms and chains become graphite, so any other fragments can jam the face, and delay that by over 100 K. Near or below the simulated amounts of O*, DFT's layers rebuild the face or react, so their saturation is unsure, and a real face may go on reacting.", "rev-vdW-DF2": 0.0, "r²SCAN+rVV10": 0.0, "optB88-vdW": 0.0, "RPBE": 0.0}, {"member": "H2O2", "note": "With shared crowding, 0 K. At 400 °C rev-vdW-DF2 favours solid C after Mo(CH2CHCH2)Cp(CO)2, by 0.78 eV an atom; and MoO2 after H2O2, by 1.44 eV an atom. The model keeps such atoms on top, for another dose to remove, so a real film may be less pure, or that solid. As the precursor lands, a ligand already lets go of much of its hold on the metal, so its binding includes that, and its first barriers aren't those of the whole molecule. Whether a search finds such a form is partly chance, and can make similar precursors' binding differ by over 2 eV. The precursor's carbon has no sink in the model's main runs, so any that stays shuts the face, and limits the growth by assumption. A lack of deposition by the precursor alone, or a window's upper end, is therefore no sign that it's stable. In the other limit, if its carbon can also become graphite with no barrier, which may be too easy, the precursor alone first goes on depositing at 525 °C in rev-vdW-DF2. Only bare C atoms and chains become graphite, so any other fragments can jam the face, and delay that by over 100 K. Near or below the simulated amounts of O*, DFT's layers rebuild the face or react, so their saturation is unsure, and a real face may go on reacting.", "rev-vdW-DF2": 50.0, "r²SCAN+rVV10": 0.0, "optB88-vdW": 25.0, "RPBE": 100.0}, {"member": "HCHO", "note": "As the precursor lands, a ligand already lets go of much of its hold on the metal, so its binding includes that, and its first barriers aren't those of the whole molecule. Whether a search finds such a form is partly chance, and can make similar precursors' binding differ by over 2 eV. The precursor's carbon has no sink in the model's main runs, so any that stays shuts the face, and limits the growth by assumption. A lack of deposition by the precursor alone, or a window's upper end, is therefore no sign that it's stable. In the other limit, if its carbon can also become graphite with no barrier, which may be too easy, the precursor alone first goes on depositing at 525 °C in rev-vdW-DF2. Only bare C atoms and chains become graphite, so any other fragments can jam the face, and delay that by over 100 K. In rev-vdW-DF2 and r²SCAN+rVV10 the equations couldn't be integrated at some temperatures up to 400 °C, which count as giving no growth. Near or below the simulated amounts of O*, DFT's layers rebuild the face or react, so their saturation is unsure, and a real face may go on reacting.", "rev-vdW-DF2": 0.0, "r²SCAN+rVV10": 0.0, "optB88-vdW": 0.0, "RPBE": 0.0}, {"member": "HCOOH", "note": "As the precursor lands, a ligand already lets go of much of its hold on the metal, so its binding includes that, and its first barriers aren't those of the whole molecule. Whether a search finds such a form is partly chance, and can make similar precursors' binding differ by over 2 eV. The precursor's carbon has no sink in the model's main runs, so any that stays shuts the face, and limits the growth by assumption. A lack of deposition by the precursor alone, or a window's upper end, is therefore no sign that it's stable. In the other limit, if its carbon can also become graphite with no barrier, which may be too easy, the precursor alone first goes on depositing at 525 °C in rev-vdW-DF2. Only bare C atoms and chains become graphite, so any other fragments can jam the face, and delay that by over 100 K. At 375 °C in r²SCAN+rVV10, where no growth is given, Mo starts to deposit within 200 more cycles, though perhaps not as the pure film. A functional was run so long at one temperature at most, so growth may start late at others too. Near or below the simulated amounts of O*, DFT's layers rebuild the face or react, so their saturation is unsure, and a real face may go on reacting.", "rev-vdW-DF2": 0.0, "r²SCAN+rVV10": 0.0, "optB88-vdW": 0.0, "RPBE": 50.0}, {"member": "HI and then H2", "note": "As the precursor lands, a ligand already lets go of much of its hold on the metal, so its binding includes that, and its first barriers aren't those of the whole molecule. Whether a search finds such a form is partly chance, and can make similar precursors' binding differ by over 2 eV. The precursor's carbon has no sink in the model's main runs, so any that stays shuts the face, and limits the growth by assumption. A lack of deposition by the precursor alone, or a window's upper end, is therefore no sign that it's stable. In the other limit, if its carbon can also become graphite with no barrier, which may be too easy, the precursor alone first goes on depositing at 525 °C in rev-vdW-DF2. Only bare C atoms and chains become graphite, so any other fragments can jam the face, and delay that by over 100 K.", "rev-vdW-DF2": 0.0, "r²SCAN+rVV10": 0.0, "optB88-vdW": 0.0, "RPBE": 0.0}, {"member": "N2H4", "note": "As the precursor lands, a ligand already lets go of much of its hold on the metal, so its binding includes that, and its first barriers aren't those of the whole molecule. Whether a search finds such a form is partly chance, and can make similar precursors' binding differ by over 2 eV. The precursor's carbon has no sink in the model's main runs, so any that stays shuts the face, and limits the growth by assumption. A lack of deposition by the precursor alone, or a window's upper end, is therefore no sign that it's stable. In the other limit, if its carbon can also become graphite with no barrier, which may be too easy, the precursor alone first goes on depositing at 525 °C in rev-vdW-DF2. Only bare C atoms and chains become graphite, so any other fragments can jam the face, and delay that by over 100 K. At 400 °C in rev-vdW-DF2 the cycles don't settle, but swing, and their mean is given. Such swings need the model's uniform layer, and may not be real. Near or below the simulated amounts of NH* and N*, DFT's layers rebuild the face or react, so their saturation is unsure, and a real face may go on reacting.", "rev-vdW-DF2": 0.0, "r²SCAN+rVV10": 0.0, "optB88-vdW": 0.0, "RPBE": 0.0}, {"member": "N2O", "note": "With shared crowding, 0 K. At 400 °C rev-vdW-DF2 favours solid C after Mo(CH2CHCH2)Cp(CO)2, by 0.78 eV an atom; and MoO2 after N2O, by 1.63 eV an atom. The model keeps such atoms on top, for another dose to remove, so a real film may be less pure, or that solid. As the precursor lands, a ligand already lets go of much of its hold on the metal, so its binding includes that, and its first barriers aren't those of the whole molecule. Whether a search finds such a form is partly chance, and can make similar precursors' binding differ by over 2 eV. The precursor's carbon has no sink in the model's main runs, so any that stays shuts the face, and limits the growth by assumption. A lack of deposition by the precursor alone, or a window's upper end, is therefore no sign that it's stable. In the other limit, if its carbon can also become graphite with no barrier, which may be too easy, the precursor alone first goes on depositing at 525 °C in rev-vdW-DF2. Only bare C atoms and chains become graphite, so any other fragments can jam the face, and delay that by over 100 K. Near or below the simulated amounts of O*, DFT's layers rebuild the face or react, so their saturation is unsure, and a real face may go on reacting.", "rev-vdW-DF2": 50.0, "r²SCAN+rVV10": 0.0, "optB88-vdW": 25.0, "RPBE": 100.0}, {"member": "NH3", "note": "As the precursor lands, a ligand already lets go of much of its hold on the metal, so its binding includes that, and its first barriers aren't those of the whole molecule. Whether a search finds such a form is partly chance, and can make similar precursors' binding differ by over 2 eV. The precursor's carbon has no sink in the model's main runs, so any that stays shuts the face, and limits the growth by assumption. A lack of deposition by the precursor alone, or a window's upper end, is therefore no sign that it's stable. In the other limit, if its carbon can also become graphite with no barrier, which may be too easy, the precursor alone first goes on depositing at 525 °C in rev-vdW-DF2. Only bare C atoms and chains become graphite, so any other fragments can jam the face, and delay that by over 100 K.", "rev-vdW-DF2": 0.0, "r²SCAN+rVV10": 0.0, "optB88-vdW": 0.0, "RPBE": 0.0}, {"member": "NH3 and then H2", "note": "As the precursor lands, a ligand already lets go of much of its hold on the metal, so its binding includes that, and its first barriers aren't those of the whole molecule. Whether a search finds such a form is partly chance, and can make similar precursors' binding differ by over 2 eV. The precursor's carbon has no sink in the model's main runs, so any that stays shuts the face, and limits the growth by assumption. A lack of deposition by the precursor alone, or a window's upper end, is therefore no sign that it's stable. In the other limit, if its carbon can also become graphite with no barrier, which may be too easy, the precursor alone first goes on depositing at 525 °C in rev-vdW-DF2. Only bare C atoms and chains become graphite, so any other fragments can jam the face, and delay that by over 100 K.", "rev-vdW-DF2": 0.0, "r²SCAN+rVV10": 0.0, "optB88-vdW": 0.0, "RPBE": 0.0}, {"member": "O2", "note": "With shared crowding, 0 K. At 400 °C rev-vdW-DF2 favours solid C after Mo(CH2CHCH2)Cp(CO)2, by 0.78 eV an atom; and MoO2 after O2, by 1.51 eV an atom. The model keeps such atoms on top, for another dose to remove, so a real film may be less pure, or that solid. With O2 or O3 alone, all 12 checked published processes of Co, Cu, Ni and W gave oxides, which can't grow in these cycles, so the growth of metallic Mo is probably false. As the precursor lands, a ligand already lets go of much of its hold on the metal, so its binding includes that, and its first barriers aren't those of the whole molecule. Whether a search finds such a form is partly chance, and can make similar precursors' binding differ by over 2 eV. The precursor's carbon has no sink in the model's main runs, so any that stays shuts the face, and limits the growth by assumption. A lack of deposition by the precursor alone, or a window's upper end, is therefore no sign that it's stable. In the other limit, if its carbon can also become graphite with no barrier, which may be too easy, the precursor alone first goes on depositing at 525 °C in rev-vdW-DF2. Only bare C atoms and chains become graphite, so any other fragments can jam the face, and delay that by over 100 K. Near or below the simulated amounts of O*, DFT's layers rebuild the face or react, so their saturation is unsure, and a real face may go on reacting.", "rev-vdW-DF2": 50.0, "r²SCAN+rVV10": 0.0, "optB88-vdW": 25.0, "RPBE": 100.0}, {"member": "O2 and then CH3OH", "note": "With shared crowding, 0 K. At 275 °C rev-vdW-DF2 favours solid C after Mo(CH2CHCH2)Cp(CO)2, by 0.74 eV an atom; and MoO2 after O2, by 1.62 eV an atom; and MoC after CH3OH, by 0.34 eV an atom. The model keeps such atoms on top, for another dose to remove, so a real film may be less pure, or that solid. As the precursor lands, a ligand already lets go of much of its hold on the metal, so its binding includes that, and its first barriers aren't those of the whole molecule. Whether a search finds such a form is partly chance, and can make similar precursors' binding differ by over 2 eV. The precursor's carbon has no sink in the model's main runs, so any that stays shuts the face, and limits the growth by assumption. A lack of deposition by the precursor alone, or a window's upper end, is therefore no sign that it's stable. In the other limit, if its carbon can also become graphite with no barrier, which may be too easy, the precursor alone first goes on depositing at 525 °C in rev-vdW-DF2. Only bare C atoms and chains become graphite, so any other fragments can jam the face, and delay that by over 100 K. Near or below the simulated amounts of O*, DFT's layers rebuild the face or react, so their saturation is unsure, and a real face may go on reacting.", "rev-vdW-DF2": 300.0, "r²SCAN+rVV10": 0.0, "optB88-vdW": 125.0, "RPBE": 250.0}, {"member": "O2 and then H2", "note": "With shared crowding, 0 K. At 375 °C rev-vdW-DF2 favours solid C after Mo(CH2CHCH2)Cp(CO)2, by 0.68 eV an atom; and MoO2 after O2, by 1.53 eV an atom; and Mo2C after H2, by 0.07 eV an atom. The model keeps such atoms on top, for another dose to remove, so a real film may be less pure, or that solid. As the precursor lands, a ligand already lets go of much of its hold on the metal, so its binding includes that, and its first barriers aren't those of the whole molecule. Whether a search finds such a form is partly chance, and can make similar precursors' binding differ by over 2 eV. The precursor's carbon has no sink in the model's main runs, so any that stays shuts the face, and limits the growth by assumption. A lack of deposition by the precursor alone, or a window's upper end, is therefore no sign that it's stable. In the other limit, if its carbon can also become graphite with no barrier, which may be too easy, the precursor alone first goes on depositing at 525 °C in rev-vdW-DF2. Only bare C atoms and chains become graphite, so any other fragments can jam the face, and delay that by over 100 K. At 200 °C in r²SCAN+rVV10 the cycles don't settle, but swing, and their mean is given. Such swings need the model's uniform layer, and may not be real. Near or below the simulated amounts of O*, DFT's layers rebuild the face or react, so their saturation is unsure, and a real face may go on reacting.", "rev-vdW-DF2": 100.0, "r²SCAN+rVV10": 25.0, "optB88-vdW": 75.0, "RPBE": 150.0}, {"member": "O2 and then NH3", "note": "With shared crowding, 0 K. At 400 °C rev-vdW-DF2 favours solid C after Mo(CH2CHCH2)Cp(CO)2, by 0.78 eV an atom; and MoO2 after O2, by 1.51 eV an atom; and MoO2 after NH3, by 1.24 eV an atom. The model keeps such atoms on top, for another dose to remove, so a real film may be less pure, or that solid. As the precursor lands, a ligand already lets go of much of its hold on the metal, so its binding includes that, and its first barriers aren't those of the whole molecule. Whether a search finds such a form is partly chance, and can make similar precursors' binding differ by over 2 eV. The precursor's carbon has no sink in the model's main runs, so any that stays shuts the face, and limits the growth by assumption. A lack of deposition by the precursor alone, or a window's upper end, is therefore no sign that it's stable. In the other limit, if its carbon can also become graphite with no barrier, which may be too easy, the precursor alone first goes on depositing at 525 °C in rev-vdW-DF2. Only bare C atoms and chains become graphite, so any other fragments can jam the face, and delay that by over 100 K. Near or below the simulated amounts of O*, DFT's layers rebuild the face or react, so their saturation is unsure, and a real face may go on reacting.", "rev-vdW-DF2": 50.0, "r²SCAN+rVV10": 0.0, "optB88-vdW": 25.0, "RPBE": 100.0}, {"member": "O3", "note": "With shared crowding, 0 K. At 400 °C rev-vdW-DF2 favours solid C after Mo(CH2CHCH2)Cp(CO)2, by 0.78 eV an atom; and MoO2 after O3, by 1.65 eV an atom. The model keeps such atoms on top, for another dose to remove, so a real film may be less pure, or that solid. With O2 or O3 alone, all 12 checked published processes of Co, Cu, Ni and W gave oxides, which can't grow in these cycles, so the growth of metallic Mo is probably false. As the precursor lands, a ligand already lets go of much of its hold on the metal, so its binding includes that, and its first barriers aren't those of the whole molecule. Whether a search finds such a form is partly chance, and can make similar precursors' binding differ by over 2 eV. The precursor's carbon has no sink in the model's main runs, so any that stays shuts the face, and limits the growth by assumption. A lack of deposition by the precursor alone, or a window's upper end, is therefore no sign that it's stable. In the other limit, if its carbon can also become graphite with no barrier, which may be too easy, the precursor alone first goes on depositing at 525 °C in rev-vdW-DF2. Only bare C atoms and chains become graphite, so any other fragments can jam the face, and delay that by over 100 K. Near or below the simulated amounts of O*, DFT's layers rebuild the face or react, so their saturation is unsure, and a real face may go on reacting.", "rev-vdW-DF2": 50.0, "r²SCAN+rVV10": 0.0, "optB88-vdW": 25.0, "RPBE": 100.0}, {"member": "O3 and then H2", "note": "With shared crowding, 0 K. At 375 °C rev-vdW-DF2 favours solid C after Mo(CH2CHCH2)Cp(CO)2, by 0.68 eV an atom; and MoO2 after O3, by 1.67 eV an atom; and Mo2C after H2, by 0.07 eV an atom. The model keeps such atoms on top, for another dose to remove, so a real film may be less pure, or that solid. As the precursor lands, a ligand already lets go of much of its hold on the metal, so its binding includes that, and its first barriers aren't those of the whole molecule. Whether a search finds such a form is partly chance, and can make similar precursors' binding differ by over 2 eV. The precursor's carbon has no sink in the model's main runs, so any that stays shuts the face, and limits the growth by assumption. A lack of deposition by the precursor alone, or a window's upper end, is therefore no sign that it's stable. In the other limit, if its carbon can also become graphite with no barrier, which may be too easy, the precursor alone first goes on depositing at 525 °C in rev-vdW-DF2. Only bare C atoms and chains become graphite, so any other fragments can jam the face, and delay that by over 100 K. Near or below the simulated amounts of O*, DFT's layers rebuild the face or react, so their saturation is unsure, and a real face may go on reacting.", "rev-vdW-DF2": 100.0, "r²SCAN+rVV10": 25.0, "optB88-vdW": 75.0, "RPBE": 150.0}, {"member": "chd", "note": "As the precursor lands, a ligand already lets go of much of its hold on the metal, so its binding includes that, and its first barriers aren't those of the whole molecule. Whether a search finds such a form is partly chance, and can make similar precursors' binding differ by over 2 eV. The precursor's carbon has no sink in the model's main runs, so any that stays shuts the face, and limits the growth by assumption. A lack of deposition by the precursor alone, or a window's upper end, is therefore no sign that it's stable. In the other limit, if its carbon can also become graphite with no barrier, which may be too easy, the precursor alone first goes on depositing at 525 °C in rev-vdW-DF2. Only bare C atoms and chains become graphite, so any other fragments can jam the face, and delay that by over 100 K.", "rev-vdW-DF2": 0.0, "r²SCAN+rVV10": 0.0, "optB88-vdW": 0.0, "RPBE": 0.0}], "agreement": {"margin": 25.0, "all methods but RPBE": {"on_each_member's_sign": {"agree": 0, "disagree": 0, "too_close_to_tell": 23}, "on_each_pair's_order": {"agree": 0, "disagree": 0, "too_close_to_tell": 253}}, "all methods": {"on_each_member's_sign": {"agree": 0, "disagree": 0, "too_close_to_tell": 23}, "on_each_pair's_order": {"agree": 0, "disagree": 0, "too_close_to_tell": 253}}, "r²SCAN+rVV10 against rev-vdW-DF2": {"on_each_member's_sign": {"agree": 0, "disagree": 0, "too_close_to_tell": 23}, "on_each_pair's_order": {"agree": 0, "disagree": 0, "too_close_to_tell": 253}, "mean_difference": -30.4, "mean_absolute_difference_as_percent_of_the_mean_size": 93.3, "mean_absolute_difference_in_changes_between_members_as_percent_of_their_mean_size": 92.9}, "optB88-vdW against rev-vdW-DF2": {"on_each_member's_sign": {"agree": 3, "disagree": 0, "too_close_to_tell": 20}, "on_each_pair's_order": {"agree": 62, "disagree": 0, "too_close_to_tell": 191}, "mean_difference": -15.2, "mean_absolute_difference_as_percent_of_the_mean_size": 46.7, "mean_absolute_difference_in_changes_between_members_as_percent_of_their_mean_size": 47.0}, "RPBE against rev-vdW-DF2": {"on_each_member's_sign": {"agree": 8, "disagree": 0, "too_close_to_tell": 15}, "on_each_pair's_order": {"agree": 137, "disagree": 0, "too_close_to_tell": 116}, "mean_difference": 15.2, "mean_absolute_difference_as_percent_of_the_mean_size": 60.0, "mean_absolute_difference_in_changes_between_members_as_percent_of_their_mean_size": 53.0}}}]}